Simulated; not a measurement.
{"series": "Covers on the 1.11 nm (111) film of Ir (fcc)", "what_changes": "the element on its upper face, at 7.8 atoms per nm²", "about": "These values are gathered from the members' own records, and the series may have further members that aren't given here. A pair of members is compared in the methods that have both. The methods disagree on it if two put it in opposite orders, each by more than any stated margin, and it's otherwise too close to tell if one is within that margin. Signs are counted likewise. A percentage is null where the mean size is within the margin. Agreement between methods doesn't show that they're right.", "quantities": [{"quantity": "the change in the ballistic conductance along [10-1], in % of the bare film's", "methods_and_checks": ["Plane-wave DFT in VASP, for perfect, free-standing cuts through the crystal, relaxed in r²SCAN, and scaled to each other method's lattice. The cover has one atom in every 2 repeats of the bare film, or 7.8 per nm². It's perfectly ordered, so it changes the bands but scatters nothing. Its atoms lie 2.7 Å apart, in rows that are 4.7 Å apart and run at 60° to [10-1] and 30° to [1-21]. PBEsol+SOC has spin–orbit coupling. Sizes are nominal. The ballistic conductance counts the open channels at 300 K, and isn't a resistivity. It hasn't been checked against measurements."], "members": [{"member": "Cl", "note": "Cl atoms this close in their rows probably repel one another, so they bind more weakly than in a sparser cover, and their overlap may be much of the change in conductance. Of the bare film. The largest moment in r²SCAN was 0.16 μB in the relaxation, and 0.00 μB in a final run from those moments, with a narrower smearing and denser k-points, so the moments are unsure.", "r²SCAN": -20.0, "PBEsol": -20.0, "RPBE": -20.0, "PBEsol+SOC": -24.0}, {"member": "F", "note": "Of the bare film. The largest moment in r²SCAN was 0.16 μB in the relaxation, and 0.00 μB in a final run from those moments, with a narrower smearing and denser k-points, so the moments are unsure.", "r²SCAN": -22.0, "PBEsol": -20.0, "RPBE": -21.0, "PBEsol+SOC": -22.0}, {"member": "H", "note": "Of the bare film. The largest moment in r²SCAN was 0.16 μB in the relaxation, and 0.00 μB in a final run from those moments, with a narrower smearing and denser k-points, so the moments are unsure.", "r²SCAN": -21.0, "PBEsol": -21.0, "RPBE": -20.0, "PBEsol+SOC": -22.0}, {"member": "N", "note": "In r²SCAN the cover is unstable to its molecules at this coverage. Of the bare film. The largest moment in r²SCAN was 0.16 μB in the relaxation, and 0.00 μB in a final run from those moments, with a narrower smearing and denser k-points, so the moments are unsure.", "r²SCAN": -24.0, "PBEsol": -25.0, "RPBE": -24.0, "PBEsol+SOC": -29.0}, {"member": "O", "note": "Of the bare film. The largest moment in r²SCAN was 0.16 μB in the relaxation, and 0.00 μB in a final run from those moments, with a narrower smearing and denser k-points, so the moments are unsure.", "r²SCAN": -19.0, "PBEsol": -20.0, "RPBE": -20.0, "PBEsol+SOC": -27.0}], "agreement": {"margin": 3.0, "all methods": {"on_each_member's_sign": {"agree": 5, "disagree": 0}, "on_each_pair's_order": {"agree": 1, "disagree": 0, "too_close_to_tell": 9}}, "PBEsol against r²SCAN": {"on_each_member's_sign": {"agree": 5, "disagree": 0}, "on_each_pair's_order": {"agree": 2, "disagree": 0, "too_close_to_tell": 8}, "mean_difference": 0.0, "mean_absolute_difference_as_percent_of_the_mean_size": 3.8, "mean_absolute_difference_in_changes_between_members_as_percent_of_their_mean_size": null}, "RPBE against r²SCAN": {"on_each_member's_sign": {"agree": 5, "disagree": 0}, "on_each_pair's_order": {"agree": 2, "disagree": 0, "too_close_to_tell": 8}, "mean_difference": 0.2, "mean_absolute_difference_as_percent_of_the_mean_size": 2.8, "mean_absolute_difference_in_changes_between_members_as_percent_of_their_mean_size": null}, "PBEsol+SOC against r²SCAN": {"on_each_member's_sign": {"agree": 5, "disagree": 0}, "on_each_pair's_order": {"agree": 1, "disagree": 0, "too_close_to_tell": 9}, "mean_difference": -3.6, "mean_absolute_difference_as_percent_of_the_mean_size": 17.0, "mean_absolute_difference_in_changes_between_members_as_percent_of_their_mean_size": null}}}, {"quantity": "the change in the ballistic conductance along [1-21], in % of the bare film's", "methods_and_checks": ["Plane-wave DFT in VASP, for perfect, free-standing cuts through the crystal, relaxed in r²SCAN, and scaled to each other method's lattice. The cover has one atom in every 2 repeats of the bare film, or 7.8 per nm². It's perfectly ordered, so it changes the bands but scatters nothing. Its atoms lie 2.7 Å apart, in rows that are 4.7 Å apart and run at 60° to [10-1] and 30° to [1-21]. PBEsol+SOC has spin–orbit coupling. Sizes are nominal. The ballistic conductance counts the open channels at 300 K, and isn't a resistivity. It hasn't been checked against measurements."], "members": [{"member": "Cl", "note": "Cl atoms this close in their rows probably repel one another, so they bind more weakly than in a sparser cover, and their overlap may be much of the change in conductance. Of the bare film. The largest moment in r²SCAN was 0.16 μB in the relaxation, and 0.00 μB in a final run from those moments, with a narrower smearing and denser k-points, so the moments are unsure.", "r²SCAN": -14.0, "PBEsol": -14.0, "RPBE": -14.0, "PBEsol+SOC": -14.0}, {"member": "F", "note": "Of the bare film. The largest moment in r²SCAN was 0.16 μB in the relaxation, and 0.00 μB in a final run from those moments, with a narrower smearing and denser k-points, so the moments are unsure.", "r²SCAN": -16.0, "PBEsol": -14.0, "RPBE": -15.0, "PBEsol+SOC": -14.0}, {"member": "H", "note": "Of the bare film. The largest moment in r²SCAN was 0.16 μB in the relaxation, and 0.00 μB in a final run from those moments, with a narrower smearing and denser k-points, so the moments are unsure.", "r²SCAN": -16.0, "PBEsol": -16.0, "RPBE": -16.0, "PBEsol+SOC": -16.0}, {"member": "N", "note": "In r²SCAN the cover is unstable to its molecules at this coverage. Of the bare film. The largest moment in r²SCAN was 0.16 μB in the relaxation, and 0.00 μB in a final run from those moments, with a narrower smearing and denser k-points, so the moments are unsure.", "r²SCAN": -18.0, "PBEsol": -20.0, "RPBE": -19.0, "PBEsol+SOC": -22.0}, {"member": "O", "note": "Of the bare film. The largest moment in r²SCAN was 0.16 μB in the relaxation, and 0.00 μB in a final run from those moments, with a narrower smearing and denser k-points, so the moments are unsure.", "r²SCAN": -14.0, "PBEsol": -16.0, "RPBE": -15.0, "PBEsol+SOC": -19.0}], "agreement": {"margin": 3.0, "all methods": {"on_each_member's_sign": {"agree": 5, "disagree": 0}, "on_each_pair's_order": {"agree": 1, "disagree": 0, "too_close_to_tell": 9}}, "PBEsol against r²SCAN": {"on_each_member's_sign": {"agree": 5, "disagree": 0}, "on_each_pair's_order": {"agree": 2, "disagree": 0, "too_close_to_tell": 8}, "mean_difference": -0.4, "mean_absolute_difference_as_percent_of_the_mean_size": 7.7, "mean_absolute_difference_in_changes_between_members_as_percent_of_their_mean_size": null}, "RPBE against r²SCAN": {"on_each_member's_sign": {"agree": 5, "disagree": 0}, "on_each_pair's_order": {"agree": 2, "disagree": 0, "too_close_to_tell": 8}, "mean_difference": -0.2, "mean_absolute_difference_as_percent_of_the_mean_size": 3.8, "mean_absolute_difference_in_changes_between_members_as_percent_of_their_mean_size": null}, "PBEsol+SOC against r²SCAN": {"on_each_member's_sign": {"agree": 5, "disagree": 0}, "on_each_pair's_order": {"agree": 1, "disagree": 0, "too_close_to_tell": 9}, "mean_difference": -1.4, "mean_absolute_difference_as_percent_of_the_mean_size": 14.1, "mean_absolute_difference_in_changes_between_members_as_percent_of_their_mean_size": null}}}]}